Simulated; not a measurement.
{"formula": "Ca12Au6Al", "space_group": "Im-3", "property": "Bader charges", "method": {"name": "r²SCAN, with Bader's analysis of the density", "program": "our DFT code", "known_error": "In our tests on over 100 crystals, our DFT code's and VASP's mean charges of an element differed by 0.01 e in the median, and by about 0.3 e at most, in perchlorates, where our DFT code's match a calculation with all the electrons."}, "notes": ["A Bader charge is not an oxidation state: in a salt it's usually smaller, and in an alloy it also counts how the atoms share the space.", "Our own script averages the atoms' charges, and gives any maximum of the density on a bond between two like atoms of a non-metal or metalloid to those atoms.", "Electrons between the atoms, as in an electride, count as an atom's unless the density has a maximum there.", "The values leave out spin–orbit coupling."], "values": {"mean_charges_e": {"Ca": 1.25, "Au": -1.91, "Al": -3.56}, "mean_basin_volumes_Å3": {"Ca": 18.2, "Au": 44.0, "Al": 80.3}}, "structure": {"cell": {"a": 10.401}, "sites": [["Ca", "24g", 0, 0.1777, 0.2965], ["Au", "12e", 0.1339, 0, 0.5], ["Al", "2a", 0, 0, 0]], "relaxed_in": "r²SCAN", "starting_structure": "a guess, made by putting other elements into a known structure and scaling its cell"}, "ground_state": {"method": "r²SCAN", "program": "our DFT code", "energy_above_hull_meV_per_atom": 84, "magnetic_order": "none"}, "run_times": {"this_property": ["Our DFT code, r²SCAN single point with Bader charges (19 atoms, 6×6×6 k-mesh): 19 s on 16 vCPUs (Intel Xeon)."]}}